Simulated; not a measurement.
{"formula": "BaLaNi2P2", "space_group": "P-3m1", "property": "orbital make-up of the electronic states", "method": {"name": "r²SCAN, with Löwdin's projections of the states", "program": "our DFT code", "known_error": "In our tests on 61 crystals, our DFT code and VASP agreed within 0.05 eV on a centre and 1 point on a share nine times in ten, but another choice of orbitals often changes a share by 10 to 60% of itself, and typically moves a centre by 0.1 eV, or by 0.3 for an early metal's d and 0.7 for a metal's p."}, "notes": ["Our DFT code projects the states on free atoms' orbitals, made orthogonal by Löwdin's method, and our own script averages over energy, so counts and shares are approximate.", "A shell's centre is the mean energy of the middle 80% of its filled states, over all its element's atoms, and its marks are the means around their 10% and 90% points. Its count includes its share of the bonds, so a formally empty shell has one too.", "Energies are from the Fermi level, and states are counted down to −12 eV, or −17 for Ba 5p, La 5d and P 3p. A shell may have gaps between its marks, so its centre is a mean and needn't be a level. Weight in a distant band can pull a mark far out, and the centre too.", "Densities of states are of both spins, and are converged to about 5%, except beside narrow peaks and in dips. Those at the Fermi level are averaged over about 0.1 eV, so beside a steep edge they take in its tail.", "The rest of the states lies in shells that aren't named, such as most elements' outer s, or in no orbital, as between the atoms. Most metals' empty p shells aren't projected on, so their neighbours' counts and shares take in part of that weight.", "The empty d shell of Ba is projected on for the shares, and not for the counts.", "The d shells of Ba and La are wide enough to take in part of the neighbours' states, so their weight in the filled states and at the Fermi level can be too high.", "The f shell of La is empty in the free atom, so its count is mixed in from other states, and its weight in the filled states and at the Fermi level depends much on the projection.", "These states are calculated without spin–orbit coupling, which would split Ba 5p."], "structure": {"cell": {"a": 3.998, "c": 8.926}, "sites": [["Ba", "1a", 0, 0, 0], ["La", "1b", 0, 0, 0.5], ["Ni", "2d", "1/3", "2/3", 0.2689], ["P", "2d", "1/3", "2/3", 0.7309]], "relaxed_in": "r²SCAN", "starting_structure": "a guess, made by putting other elements into a known structure and scaling its cell"}, "values": {"filled_shells": {"Ba 5p": {"electrons_per_atom": 6.0, "centre_eV": -13.57, "lower_mark_eV": -14.1, "upper_mark_eV": -12.5}, "La 5d": {"electrons_per_atom": 2.2, "centre_eV": null, "lower_mark_eV": null, "upper_mark_eV": -0.6}, "La 4f": {"electrons_per_atom": 0.2, "centre_eV": -1.78, "lower_mark_eV": -4.9, "upper_mark_eV": -0.4}, "Ni 3d": {"electrons_per_atom": 8.9, "centre_eV": -1.64, "lower_mark_eV": -3.3, "upper_mark_eV": -0.6}, "P 3p": {"electrons_per_atom": 4.2, "centre_eV": -3.17, "lower_mark_eV": -4.8, "upper_mark_eV": -0.7}}, "states_at_the_fermi_level_per_eV_per_atom": 0.35, "mean_states_per_eV_per_atom_in_ranges_from_the_fermi_level": {"−1.5 to 0 eV": 1.08, "−0.3 to 0 eV": 0.39, "0 to 0.3 eV": 0.36, "0 to 1.5 eV": 0.5}, "shares_at_the_fermi_level_percent": {"Ni 3d": 43, "P 3p": 25, "La 5d": 13, "Ba 5d": 9, "La 4f": 2, "the rest": 8}, "states_at_the_fermi_level_per_eV_per_atom_of_its_element": {"Ba 5d": 0.18, "La 5d": 0.27, "La 4f": 0.047, "Ni 3d": 0.45, "P 3p": 0.26}}, "ground_state": {"method": "r²SCAN", "program": "our DFT code", "energy_above_hull_meV_per_atom": 62, "magnetic_order": "none"}, "notes_on_the_results": {"notes": ["Part of La 5d lies far down, among the s bands, which pull its lower mark down to −8.8 eV, and can pull its centre too, which comes out at −2.93 eV, so neither is given as a value.", "Within 1.5 eV of the Fermi level the density of states, per eV and atom and averaged over about 0.1 eV, is highest (2.73) at the lower end of that range. Within 1.5 eV of the Fermi level it is lowest (0.26) at the upper end of that range."]}, "run_times": {"this_property": ["Our DFT code, r²SCAN single point with density of states, 2 runs (6 atoms, 400 k-points, 2,888-point k-mesh for the density of states): 13 to 14 s each on 16 vCPUs (AMD EPYC).", "Of these, the runs added for the analysis of the shells (methods run: r²SCAN) used 3.5 vCPU-minutes.", "Of these, the runs added for the analysis of the Fermi level (methods run: r²SCAN) used 3.7 vCPU-minutes.", "A calculation may also rest on runs that weren't added for it."]}}